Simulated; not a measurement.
{"formula": "Fr2MnTe2", "space_group": "Ibam", "property": "orbital make-up of the electronic states", "method": {"name": "r²SCAN+rVV10, with Löwdin's projections of the states", "program": "our DFT code", "known_error": "In our tests on 61 crystals, our DFT code and VASP agreed within 0.05 eV on a centre and 1 point on a share nine times in ten, but another choice of orbitals often changes a share by 10 to 60% of itself, and typically moves a centre by 0.1 eV, or by 0.3 for an early metal's d and 0.7 for a metal's p."}, "notes": ["Our DFT code projects the states on free atoms' orbitals, made orthogonal by Löwdin's method, and our own script averages over energy, so counts and shares are approximate.", "A shell's centre is the mean energy of the middle 80% of its filled states, over all its element's atoms, and its marks are the means around their 10% and 90% points. Its count includes its share of the bonds, so a formally empty shell has one too.", "Energies are from the valence-band top, and states are counted down to −12 eV, or −17 for Te 5s and Te 5p. A shell may have gaps between its marks, so its centre is a mean and needn't be a level. Weight in a distant band can pull a mark far out, and the centre too.", "The shares of the highest filled and the lowest empty state are means over any states that are degenerate with them. Those within 0.3 eV can differ, since a flatter band nearby can outweigh that state.", "These states are calculated without spin–orbit coupling, which would split Te 5p.", "The remaining notes are on the crystal's structure and ground state.", "Nearly all the compounds of Fr from which the hull is built are copies of like elements' compounds, so a missing competing phase is likelier than usual.", "Without a U, the gap in r²SCAN+rVV10 of a compound with moments on an open d shell can be several times too narrow.", "With spin–orbit coupling a gap in r²SCAN+rVV10 is usually too narrow, so it needn't be nearer the real one than the gap without.", "r²SCAN+rVV10 can choose the wrong magnetic order, or give one to a crystal that really has none."], "caution": "Some of these results are doubtful; see the notes after them.", "values": {"filled_shells": {"Mn 3d": {"electrons_per_atom": 5.4, "centre_eV": -2.59, "lower_mark_eV": -3.1, "upper_mark_eV": -0.7}, "Te 5s": {"electrons_per_atom": 1.8, "centre_eV": -10.03, "lower_mark_eV": -10.4, "upper_mark_eV": -8.4}, "Te 5p": {"electrons_per_atom": 5.2, "centre_eV": -1.32, "lower_mark_eV": -3.0, "upper_mark_eV": -0.2}}, "shares_within_0.3_eV_of_the_valence_band_top_percent": {"Te 5p": 77, "Mn 3d": 17, "the rest": 6}, "shares_within_0.3_eV_of_the_conduction_band_bottom_percent": {"Mn 3d": 29, "Te 5s": 12, "Te 5p": 1, "the rest": 57}, "shares_of_the_highest_filled_state_percent": {"Te 5p": 81, "Mn 3d": 14, "the rest": 6}, "shares_of_the_lowest_empty_state_percent": {"Te 5s": 23, "Mn 3d": 2, "the rest": 74}}, "structure": {"cell": {"a": 8.026, "b": 15.49, "c": 7.142}, "sites": [["Fr", "8j", 0.1666, 0.3527, 0], ["Mn", "4a", 0, 0, 0.25], ["Te", "8j", 0.1796, 0.0983, 0]], "relaxed_in": "r²SCAN+rVV10", "starting_structure": "a guess, made by putting other elements into another crystal's structure, with its cell estimated from like compounds, by learned potentials and a fit to DFT's volumes"}, "ground_state": {"method": "r²SCAN+rVV10", "program": "our DFT code", "energy_above_hull_meV_per_atom": 0, "magnetic_order": "antiferromagnetic"}, "notes_on_the_results": {"notes": ["The rest of the states lies in shells that aren't named, such as most elements' outer s, or in no orbital, as between the atoms. At the conduction-band bottom it is so large that the named shells are a poor description. Most metals' empty p shells aren't projected on, so their neighbours' counts and shares take in part of that weight."]}, "run_times": {"this_property": ["Our DFT code, r²SCAN+rVV10 single point with density of states (10 atoms, 4×4×4 k-mesh, 9×9×9 k-mesh for the density of states, spin-polarised): 4.2 min on 16 vCPUs (Intel Xeon)."]}}